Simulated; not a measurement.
{"series": "Adsorption of the compounds M(NMe2)4 on bare monoclinic ZrO₂(-111)", "what_changes": "the central atom M", "about": "These values are gathered from the members' own records, and the series may have further members that aren't given here. A pair of members is compared in the methods that have both. The methods disagree on it if two put it in opposite orders, each by more than any stated margin, and it's otherwise too close to tell if one is within that margin. Signs are counted likewise. A percentage is null where the mean size is within the margin. Agreement between methods doesn't show that they're right.", "quantities": [{"quantity": "adsorption energy, in eV", "methods_and_checks": ["Plane-wave PAW DFT, with one adsorbate in a periodic slab's cell. A learned potential proposed the poses, r²SCAN+rVV10 relaxed the best, and the other functionals took its lowest structure, which they relaxed again on metals and left as it was elsewhere, so another form may be lower in them. Each value is for the lowest structure found in which the adsorbate stays whole, counted from the clean slab and the free adsorbate, and is negative for binding. A member that reacted in every start, or in effect in its lowest structure, is missing. Reactions weren't searched for and no barrier was calculated, so a member with no remark on a lower product may be only metastable too. Members can also differ in their cell, as each one's coverage shows, and unlike surfaces in their slab's thickness and in how fully they're ended."], "members": [{"member": "Ti(NMe2)4", "note": "0.8 per nm²; Ti bonded to the surface's O at 2.06 Å; its class is unchecked against measurements", "r²SCAN+rVV10": -3.02, "rev-vdW-DF2": -2.41, "RPBE-D3": -2.36, "HSE06-D3": -3.22, "ωB97M-V": -3.3}, {"member": "Zr(NMe2)4", "note": "0.8 per nm²; Zr bonded to the surface's O at 2.19 Å; the search also met a lower product of a reaction, at -3.98 eV in r²SCAN+rVV10; its class is unchecked against measurements", "r²SCAN+rVV10": -3.7, "rev-vdW-DF2": -3.07, "RPBE-D3": -2.98, "HSE06-D3": -3.96, "ωB97M-V": -4.07}, {"member": "Sn(NMe2)4", "note": "0.8 per nm²; N bonded to the surface's Zr at 2.31 Å; its class is unchecked against measurements", "r²SCAN+rVV10": -3.3, "rev-vdW-DF2": -2.68, "RPBE-D3": -2.63, "HSE06-D3": -3.43, "ωB97M-V": -3.46}, {"member": "Hf(NMe2)4", "note": "0.8 per nm²; Hf bonded to the surface's O at 2.17 Å; its class is unchecked against measurements", "r²SCAN+rVV10": -3.73, "rev-vdW-DF2": -3.08, "RPBE-D3": -2.98, "HSE06-D3": -3.98, "ωB97M-V": -4.11}], "agreement": {"margin": 0.05, "all methods": {"on_each_member's_sign": {"agree": 4, "disagree": 0}, "on_each_pair's_order": {"agree": 5, "disagree": 0, "too_close_to_tell": 1}}, "rev-vdW-DF2 against r²SCAN+rVV10": {"on_each_member's_sign": {"agree": 4, "disagree": 0}, "on_each_pair's_order": {"agree": 5, "disagree": 0, "too_close_to_tell": 1}, "mean_difference": 0.627, "mean_absolute_difference_as_percent_of_the_mean_size": 18.3, "mean_absolute_difference_in_changes_between_members_as_percent_of_their_mean_size": 5.1}, "RPBE-D3 against r²SCAN+rVV10": {"on_each_member's_sign": {"agree": 4, "disagree": 0}, "on_each_pair's_order": {"agree": 5, "disagree": 0, "too_close_to_tell": 1}, "mean_difference": 0.7, "mean_absolute_difference_as_percent_of_the_mean_size": 20.4, "mean_absolute_difference_in_changes_between_members_as_percent_of_their_mean_size": 12.6}, "HSE06-D3 against r²SCAN+rVV10": {"on_each_member's_sign": {"agree": 4, "disagree": 0}, "on_each_pair's_order": {"agree": 5, "disagree": 0, "too_close_to_tell": 1}, "mean_difference": -0.21, "mean_absolute_difference_as_percent_of_the_mean_size": 6.1, "mean_absolute_difference_in_changes_between_members_as_percent_of_their_mean_size": 17.4}, "ωB97M-V against r²SCAN+rVV10": {"on_each_member's_sign": {"agree": 4, "disagree": 0}, "on_each_pair's_order": {"agree": 5, "disagree": 0, "too_close_to_tell": 1}, "mean_difference": -0.298, "mean_absolute_difference_as_percent_of_the_mean_size": 8.7, "mean_absolute_difference_in_changes_between_members_as_percent_of_their_mean_size": 29.6}}}]}